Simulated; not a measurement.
{"series": "Thermal ALD on CsCl-type RuSi(110) from Ru(CO)5", "what_changes": "the co-reactant", "about": "These values are gathered from the members' own records, and the series may have further members that aren't given here. A pair of members is compared in the methods that have both. The methods disagree on it if two put it in opposite orders, each by more than any stated margin, and it's otherwise too close to tell if one is within that margin. Signs are counted likewise. A percentage is null where the mean size is within the margin. Agreement between methods doesn't show that they're right.", "quantities": [{"quantity": "the width of the film's window of self-limited growth up to 400 °C, in K (25 for each temperature in it)", "methods_and_checks": ["Our own mean-field simulations of thermal ALD on one face of the film, every 25 °C from 50 to 650 °C, with rate constants from plane-wave DFT: rev-vdW-DF2's structures and vibrations, and each functional's single points. Doses are 10 Pa of the precursor for 2 s and 100 Pa of each co-reactant for 10 s. optB88-vdW is close kin to rev-vdW-DF2, and RPBE has no dispersion, which can give a molecule a false barrier to landing. The model has only the film's own surface and buries free carbon only where a quantity says so, so it can miss the decomposition that ends a real window. It assumes that by-products never return, so that an uphill cycle can run, that a dose of Si or B limits itself, and that just one layer of a compound film can react in a cycle, and mixes freely. It also assumes that H and a co-reactant's own species don't crowd the precursor's, though in DFT's layers they do. Many windows rest on that, so a note gives rev-vdW-DF2's value with shared crowding where it differs. Each cycle has its own list of steps, whose choice can change a carbon-bearing precursor's growth hundreds of times, and decide whether there is any. A full layer can jam, since a step's products need their whole size in it, which can give a false lack of growth. Growth can be very sensitive to those sizes: making one residue 7% smaller cut one cycle's a hundredfold, and giving fragments that differ only in H their own sizes, in place of one, moved some onsets by over 200 K, in several functionals alike. Growth counts as the film's where it's near its composition, the precursor doesn't go on depositing with its residues, and no one foreign solid stays favoured, with over one atom a nm² of its foreign elements on the face, through all the doses (in unlimited growth, the precursor's) of the last cycle, or of most of the last ones where they swing. One usually is after some dose, so a real film may be impure. Growth doesn't count as self-limited where a longer dose of the precursor, or of a co-reactant with Al or Zn, was found to raise the deposit steeply, to several layers. All four functionals put every checked deposition from a halide, a carbonyl or RuO4 too far uphill, by about half of its enthalpy's mean size, so a lack of growth, or etching, may be false even where they agree. This model missed our pass mark against published processes (70% of each outcome right, and temperatures within 50 K, better than guessing their median and 75% in order). So did an earlier version, whose cases guided its changes. It ran at its own doses, on flat faces, and is fitted to no case, but wasn't built blind to any. Growth counted, self-limited or not, at any temperature that the paper tried, unless one foreign solid stayed favoured. The figures are rev-vdW-DF2's. Its new cases are too few for a pass. Of 6 processes that grew the metal, it grew it in 3, but all of those are just old cases with one more dose. In 6 that grew an oxide or a nitride, it grew no metal, but nothing else either. For 7 precursors, its temperatures of decomposition were a mean 219 K from the published ones (42% of the absolute temperature; +162 K with its sign), or 120 K (23%; +40 K) if their carbon can become graphite, against 85 K for guessing their median. Many of the published ones are only upper bounds, and one is disputed. On the old cases, which are no test of the changes, it grew the metal in 19 of the 24 that did (RPBE in 4, and rev-vdW-DF2 in 2 if every adsorbate crowds every other), and wrongly in 3 of the 11 that didn't. It was off by 78 K (16%; +58 K) in 18 lowest reported temperatures of growth, against 47 K for guessing, and by 267 K (50%; +255 K) in 8 of decomposition, or 126 K (24%; +37 K) with graphite, against 86 K. Temperatures outside 50 to 650 °C count as those ends, and without graphite 9 of the 15 precursors didn't decompose below 650 °C. Most of the processes that grew the metal burn the ligands of Ru, Rh or Ir, and none confirms the model's growth from a chloride, or of a silicide or an aluminide. The model also missed our pass mark on published processes for Co, Cu, Ni, Pt, W and four nitrides, with no silicide or aluminide among them. They were listed beforehand, but the model was then changed after runs on closely related cycles, and a few weren't calculated. In rev-vdW-DF2 it grew the metal in 13 of 15 that did (7 if every adsorbate crowds every other, and 4 in RPBE), though two of those were only a Cu precursor's own decomposition. The count stayed at 13 until more of nitrogen's steps were added, which made it 14, but that came after these results had been seen, so the gain is no test. It grew the metal in just 2 of 12 more that had been set aside as poorer tests. It grew a conducting nitride in 2 of 10 that did, and only from 450 °C. Of 28 that gave an oxide, another nitride or nothing, it wrongly grew the conductor in 11 (4 with that crowding), and nothing in 14. With O₂ or O₃ as the only co-reactant, all 12 processes of Co, Cu, Ni and W really gave oxides, but it gave the metal in 7. It was off by a mean 122 K (23% of the absolute temperature; +89 K with its sign) in 11 lowest reported temperatures of growth, most of all on the nitrides, against 79 K for guessing their median. In 11 temperatures of decomposition, many only bounds and none on Cu or Ni, it was off by 264 K (51%; +264 K), or 135 K (26%; +84 K) with graphite, against 66 K. Those figures count as 650 °C the 2 that didn't grow below that, and the 7 that didn't decompose (1 with graphite)."], "members": [{"member": "Si2H6", "note": "With shared crowding, 50 K. Any metal from the precursor by itself grows at this compound face's rates, though it would soon cover the face, so such growth may be false. The precursor's carbon has no sink in the model's main runs, so any that stays shuts the face, and limits the growth by assumption. A lack of deposition by the precursor alone, or a window's upper end, is therefore no sign that it's stable. In the other limit, if its carbon can also become graphite with no barrier, which may be too easy, the precursor alone first goes on depositing at 100 °C in rev-vdW-DF2. Only bare C atoms and chains become graphite, so any other fragments can jam the face, and delay that by over 100 K.", "rev-vdW-DF2": 0.0, "r²SCAN+rVV10": 0.0, "optB88-vdW": 0.0, "RPBE": 0.0}, {"member": "Si3H8", "note": "Any metal from the precursor by itself grows at this compound face's rates, though it would soon cover the face, so such growth may be false. The precursor's carbon has no sink in the model's main runs, so any that stays shuts the face, and limits the growth by assumption. A lack of deposition by the precursor alone, or a window's upper end, is therefore no sign that it's stable. In the other limit, if its carbon can also become graphite with no barrier, which may be too easy, the precursor alone first goes on depositing at 100 °C in rev-vdW-DF2. Only bare C atoms and chains become graphite, so any other fragments can jam the face, and delay that by over 100 K.", "rev-vdW-DF2": 0.0, "r²SCAN+rVV10": 0.0, "optB88-vdW": 0.0, "RPBE": 0.0}, {"member": "SiCl4 and then H2", "note": "Any metal from the precursor by itself grows at this compound face's rates, though it would soon cover the face, so such growth may be false. The precursor's carbon has no sink in the model's main runs, so any that stays shuts the face, and limits the growth by assumption. A lack of deposition by the precursor alone, or a window's upper end, is therefore no sign that it's stable. In the other limit, if its carbon can also become graphite with no barrier, which may be too easy, the precursor alone first goes on depositing at 100 °C in rev-vdW-DF2. Only bare C atoms and chains become graphite, so any other fragments can jam the face, and delay that by over 100 K.", "rev-vdW-DF2": 0.0, "r²SCAN+rVV10": 0.0, "optB88-vdW": 0.0, "RPBE": 0.0}, {"member": "SiH2Cl2", "note": "At 250 to 300 °C in RPBE the deposit's ratio of Si to Ru is over an eighth off 1, so some or all of it is another silicide or the metal, though it counts as RuSi. Any metal from the precursor by itself grows at this compound face's rates, though it would soon cover the face, so such growth may be false. The precursor's carbon has no sink in the model's main runs, so any that stays shuts the face, and limits the growth by assumption. A lack of deposition by the precursor alone, or a window's upper end, is therefore no sign that it's stable. In the other limit, if its carbon can also become graphite with no barrier, which may be too easy, the precursor alone first goes on depositing at 100 °C in rev-vdW-DF2. Only bare C atoms and chains become graphite, so any other fragments can jam the face, and delay that by over 100 K. ", "rev-vdW-DF2": 0.0, "r²SCAN+rVV10": 0.0, "optB88-vdW": 0.0, "RPBE": 0.0}, {"member": "SiH2I2", "note": "Any metal from the precursor by itself grows at this compound face's rates, though it would soon cover the face, so such growth may be false. The precursor's carbon has no sink in the model's main runs, so any that stays shuts the face, and limits the growth by assumption. A lack of deposition by the precursor alone, or a window's upper end, is therefore no sign that it's stable. In the other limit, if its carbon can also become graphite with no barrier, which may be too easy, the precursor alone first goes on depositing at 100 °C in rev-vdW-DF2. Only bare C atoms and chains become graphite, so any other fragments can jam the face, and delay that by over 100 K. ", "rev-vdW-DF2": 0.0, "r²SCAN+rVV10": 0.0, "optB88-vdW": 0.0, "RPBE": 0.0}, {"member": "SiH3CH3", "note": "Any metal from the precursor by itself grows at this compound face's rates, though it would soon cover the face, so such growth may be false. The precursor's carbon has no sink in the model's main runs, so any that stays shuts the face, and limits the growth by assumption. A lack of deposition by the precursor alone, or a window's upper end, is therefore no sign that it's stable. In the other limit, if its carbon can also become graphite with no barrier, which may be too easy, the precursor alone first goes on depositing at 100 °C in rev-vdW-DF2. Only bare C atoms and chains become graphite, so any other fragments can jam the face, and delay that by over 100 K.", "rev-vdW-DF2": 0.0, "r²SCAN+rVV10": 0.0, "optB88-vdW": 0.0, "RPBE": 0.0}, {"member": "SiH3Cl", "note": "Any metal from the precursor by itself grows at this compound face's rates, though it would soon cover the face, so such growth may be false. The precursor's carbon has no sink in the model's main runs, so any that stays shuts the face, and limits the growth by assumption. A lack of deposition by the precursor alone, or a window's upper end, is therefore no sign that it's stable. In the other limit, if its carbon can also become graphite with no barrier, which may be too easy, the precursor alone first goes on depositing at 100 °C in rev-vdW-DF2. Only bare C atoms and chains become graphite, so any other fragments can jam the face, and delay that by over 100 K. Near or below the simulated amounts of SiCl*, DFT's layers rebuild the face or react, so their saturation is unsure, and a real face may go on reacting.", "rev-vdW-DF2": 0.0, "r²SCAN+rVV10": 0.0, "optB88-vdW": 0.0, "RPBE": 0.0}, {"member": "SiH3N(CH3)2", "note": "Any metal from the precursor by itself grows at this compound face's rates, though it would soon cover the face, so such growth may be false. The precursor's carbon has no sink in the model's main runs, so any that stays shuts the face, and limits the growth by assumption. A lack of deposition by the precursor alone, or a window's upper end, is therefore no sign that it's stable. In the other limit, if its carbon can also become graphite with no barrier, which may be too easy, the precursor alone first goes on depositing at 100 °C in rev-vdW-DF2. Only bare C atoms and chains become graphite, so any other fragments can jam the face, and delay that by over 100 K.", "rev-vdW-DF2": 0.0, "r²SCAN+rVV10": 0.0, "optB88-vdW": 0.0, "RPBE": 0.0}, {"member": "SiH4", "note": "Any metal from the precursor by itself grows at this compound face's rates, though it would soon cover the face, so such growth may be false. The precursor's carbon has no sink in the model's main runs, so any that stays shuts the face, and limits the growth by assumption. A lack of deposition by the precursor alone, or a window's upper end, is therefore no sign that it's stable. In the other limit, if its carbon can also become graphite with no barrier, which may be too easy, the precursor alone first goes on depositing at 100 °C in rev-vdW-DF2. Only bare C atoms and chains become graphite, so any other fragments can jam the face, and delay that by over 100 K.", "rev-vdW-DF2": 0.0, "r²SCAN+rVV10": 0.0, "optB88-vdW": 0.0, "RPBE": 0.0}, {"member": "SiH4 and then H2", "note": "Any metal from the precursor by itself grows at this compound face's rates, though it would soon cover the face, so such growth may be false. The precursor's carbon has no sink in the model's main runs, so any that stays shuts the face, and limits the growth by assumption. A lack of deposition by the precursor alone, or a window's upper end, is therefore no sign that it's stable. In the other limit, if its carbon can also become graphite with no barrier, which may be too easy, the precursor alone first goes on depositing at 100 °C in rev-vdW-DF2. Only bare C atoms and chains become graphite, so any other fragments can jam the face, and delay that by over 100 K.", "rev-vdW-DF2": 0.0, "r²SCAN+rVV10": 0.0, "optB88-vdW": 0.0, "RPBE": 0.0}, {"member": "SiHCl3 and then H2", "note": "Any metal from the precursor by itself grows at this compound face's rates, though it would soon cover the face, so such growth may be false. The precursor's carbon has no sink in the model's main runs, so any that stays shuts the face, and limits the growth by assumption. A lack of deposition by the precursor alone, or a window's upper end, is therefore no sign that it's stable. In the other limit, if its carbon can also become graphite with no barrier, which may be too easy, the precursor alone first goes on depositing at 100 °C in rev-vdW-DF2. Only bare C atoms and chains become graphite, so any other fragments can jam the face, and delay that by over 100 K.", "rev-vdW-DF2": 0.0, "r²SCAN+rVV10": 0.0, "optB88-vdW": 0.0, "RPBE": 0.0}], "agreement": {"margin": 25.0, "all methods but RPBE": {"on_each_member's_sign": {"agree": 0, "disagree": 0, "too_close_to_tell": 11}, "on_each_pair's_order": {"agree": 0, "disagree": 0, "too_close_to_tell": 55}}, "all methods": {"on_each_member's_sign": {"agree": 0, "disagree": 0, "too_close_to_tell": 11}, "on_each_pair's_order": {"agree": 0, "disagree": 0, "too_close_to_tell": 55}}, "r²SCAN+rVV10 against rev-vdW-DF2": {"on_each_member's_sign": {"agree": 0, "disagree": 0, "too_close_to_tell": 11}, "on_each_pair's_order": {"agree": 0, "disagree": 0, "too_close_to_tell": 55}, "mean_difference": 0.0, "mean_absolute_difference_as_percent_of_the_mean_size": null, "mean_absolute_difference_in_changes_between_members_as_percent_of_their_mean_size": null}, "optB88-vdW against rev-vdW-DF2": {"on_each_member's_sign": {"agree": 0, "disagree": 0, "too_close_to_tell": 11}, "on_each_pair's_order": {"agree": 0, "disagree": 0, "too_close_to_tell": 55}, "mean_difference": 0.0, "mean_absolute_difference_as_percent_of_the_mean_size": null, "mean_absolute_difference_in_changes_between_members_as_percent_of_their_mean_size": null}, "RPBE against rev-vdW-DF2": {"on_each_member's_sign": {"agree": 0, "disagree": 0, "too_close_to_tell": 11}, "on_each_pair's_order": {"agree": 0, "disagree": 0, "too_close_to_tell": 55}, "mean_difference": 0.0, "mean_absolute_difference_as_percent_of_the_mean_size": null, "mean_absolute_difference_in_changes_between_members_as_percent_of_their_mean_size": null}}}]}